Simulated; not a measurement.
{"formula": "Cu6GeWSe8", "space_group": "P6_3mc", "property": "orbital make-up of the electronic states", "method": {"name": "r²SCAN, with Löwdin's projections of the states", "program": "our DFT code", "known_error": "In our tests on 61 crystals, our DFT code and VASP agreed within 0.05 eV on a centre and 1 point on a share nine times in ten, but another choice of orbitals often changes a share by 10 to 60% of itself, and typically moves a centre by 0.1 eV, or by 0.3 for an early metal's d and 0.7 for a metal's p."}, "notes": ["Our DFT code projects the states on free atoms' orbitals, made orthogonal by Löwdin's method, and our own script averages over energy, so counts and shares are approximate.", "A shell's centre is the mean energy of the middle 80% of its filled states, over all its element's atoms, and its marks are the means around their 10% and 90% points. Its count includes its share of the bonds, so a formally empty shell has one too.", "Energies are from the valence-band top, and states are counted down to −12 eV, or −17 for Ge 4s, Ge 4p, W 5d and Se 4p. A shell may have gaps between its marks, so its centre is a mean and needn't be a level. Weight in a distant band can pull a mark far out, and the centre too.", "The shares of the highest filled and the lowest empty state are means over any states that are degenerate with them. Those within 0.3 eV can differ, since a flatter band nearby can outweigh that state.", "The rest of the states lies in shells that aren't named, such as most elements' outer s, or in no orbital, as between the atoms. Most metals' empty p shells aren't projected on, so their neighbours' counts and shares take in part of that weight.", "These states are calculated without spin–orbit coupling, which would split Se 4p and W 5d.", "The remaining notes are on the crystal's structure and ground state.", "r²SCAN puts Cu's and Ag's filled d levels too high, so such a compound's gap is typically 0.6 to 1.1 eV too narrow, and can close."], "values": {"filled_shells": {"Cu 3d": {"electrons_per_atom": 9.7, "centre_eV": -2.39, "lower_mark_eV": -4.0, "upper_mark_eV": -1.2}, "Ge 4s": {"electrons_per_atom": 1.4, "centre_eV": -9.79, "lower_mark_eV": -14.5, "upper_mark_eV": -5.8}, "Ge 4p": {"electrons_per_atom": 2.2, "centre_eV": null, "lower_mark_eV": null, "upper_mark_eV": -1.8}, "W 5d": {"electrons_per_atom": 5.0, "centre_eV": -3.97, "lower_mark_eV": null, "upper_mark_eV": -1.4}, "Se 4p": {"electrons_per_atom": 4.6, "centre_eV": -3.76, "lower_mark_eV": -5.8, "upper_mark_eV": -0.9}}, "shares_within_0.3_eV_of_the_valence_band_top_percent": {"Se 4p": 52, "Cu 3d": 40, "W 5d": 3, "Ge 4p": 1, "the rest": 4}, "shares_within_0.3_eV_of_the_conduction_band_bottom_percent": {"Se 4p": 43, "Ge 4s": 21, "Cu 3d": 9, "Ge 4p": 3, "W 5d": 2, "the rest": 22}, "shares_of_the_highest_filled_state_percent": {"Se 4p": 52, "Cu 3d": 39, "W 5d": 5, "the rest": 4}, "shares_of_the_lowest_empty_state_percent": {"Se 4p": 38, "Ge 4s": 23, "Cu 3d": 7, "Ge 4p": 2, "the rest": 30}}, "structure": {"cell": {"a": 7.874, "c": 12.922}, "sites": [["Cu", "6c", 0.165, 0.835, 0], ["Cu", "6c", 0.5002, 0.4998, 0.254], ["Ge", "2a", 0, 0, 0.25], ["W", "2b", "1/3", "2/3", 0.879], ["Se", "2a", 0, 0, 0.4355], ["Se", "2b", "1/3", "2/3", 0.6937], ["Se", "6c", 0.167, 0.833, 0.1874], ["Se", "6c", 0.4992, 0.5008, 0.9399]], "relaxed_in": "r²SCAN", "starting_structure": "a guess, made by putting other elements into another crystal's structure, and relaxing or resizing it with learned potentials"}, "ground_state": {"method": "r²SCAN", "program": "our DFT code", "energy_above_hull_meV_per_atom": 0, "magnetic_order": "none"}, "notes_on_the_results": {"notes": ["Part of Ge 4p lies far down, among the s bands, which pull its lower mark down to −13.6 eV, and can pull its centre too, which comes out at −5.89 eV, so neither is given as a value.", "Part of W 5d lies far down, among the s bands, which pull its lower mark down to −8.0 eV, so that isn't given as a value."]}, "run_times": {"this_property": ["Our DFT code, r²SCAN single point with density of states (32 atoms, 75 k-points, 320-point k-mesh for the density of states): 84 s on 16 vCPUs (AMD EPYC)."]}}